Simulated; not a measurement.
{"material": "P-3m1 Sb₂Te(0001) on C2/m AlNbO₄(001)", "family": "metals on semiconductors and insulators", "design": {"substrate": "AlNbO4", "film": "Sb2Te", "fit": 1}, "method": "One abrupt interface between two stoichiometric slabs in vacuum, at 0 K, with the film strained to the substrate. Indices are on the axes of each space group's standard setting. Each crystal was relaxed beforehand in r²SCAN+rVV10 in VASP. The learned potential PET-MAD ranked its faces and endings, and with D3 chose the arrangement, and but for magnetic metals and some other magnets set the film's thinning and inner displacements and each slab's far face, which DFT holds as they are. r²SCAN+rVV10 in our DFT code (PAW, 480 eV, dipole correction) relaxed up to 6 Å on each side of the interface, and the same atoms of each slab alone, for up to three pairs of endings. The values are those of the pair with the highest work of separation less the cost of its two cuts, which is the potential's less what the bare slabs gain in DFT. Band edges are those of the unstrained bulk crystals in HSE06, plus any spin–orbit shift from r²SCAN in VASP, lined up by the atoms' potentials in each slab's middle, and followed to the interface along any field there.", "check_against_measurements": {"summary": "The barriers were compared with published measurements on 249 pairs, whatever face was measured and with a pair's two barriers related by its measured gap, and were 0.45 eV off for electrons and 0.53 for holes (root mean square), with the largest misses on wide gaps. Their differences between two substrates under one metal beat predicting none, though for electrons only narrowly without the gaps of over 5 eV, but those between two metals on one substrate didn't: they were 0.44 eV off against 0.38, though 70% of those measured at 0.2 eV or more had the right sign. The works were compared with those of 62 pairs, mostly from liquid drops on ceramics or glass and then raised by 28% (the median by which the solid metals' calculated surface energies exceed their liquids' measured surface tensions), and were 0.76 J/m² too high on average, most of all on nitrides, SiC and diamond, and their differences were worse than predicting none (1.04 against 0.54 J/m²). The dipole is unchecked. Where two metals' barriers were calculated to differ by 0.65 eV or more, the measured difference was typically a third of that, so a ranking of metals is the calculation's, and may not hold in real contacts. The 25 electron barriers that were calculated at 0.6 eV or less, with 1.5 eV or more for holes, were 0.5 eV too low on average. About a fifth of the library was added after this comparison: most of its magnets, ordered alloys and semimetals, every crystal of over 24 atoms, and those with Pr, Nd or a noble gas. Eleven electron barriers with those metals, seven of them Cr's, were then 0.77 eV off, or 0.43 without Cr on BN, which was 2.2 eV too low. Three more were stopped unfinished.", "properties": {"electron barrier": {"bar": "missed, with an error in a change of substrate of 0.63 eV, against a bar of 0.40 and 1.31 for predicting no change", "least_change_taken_as_resolved": "0.65 eV"}, "hole barrier": {"bar": "missed, with an error in a change of substrate of 0.80 eV, against a bar of 0.40 and 1.71 for predicting no change", "least_change_taken_as_resolved": "0.8 eV"}}, "failed": {"a barrier's change between two metals on one substrate": "an error of 0.44 eV, against a bar of 0.40 and 0.38 for predicting no change", "work of separation": "an error in a change of 1.04 J/m², against a bar of 0.45 and 0.54 for predicting no change"}}, "known_limit": "Against measurements of liquid metals on crystals with a gap, this method's works of separation did worse than predicting no change. They are those of ideal, clean faces, and can be many times the measured ones, above all on diamond, SiC and nitrides. Our DFT code often warns that a k-mesh, which is shifted off Γ, lacks the crystal's symmetry. For 107 bulk crystals with that warning, the HSE06 gaps were within 0.1 eV of VASP's. Its effect on the slabs is untested.", "warnings": ["Nothing tests how far the two crystals would react in time, or whether this interface could be grown. Other faces, endings or oxygen contents can give very different values."], "caution": "Some of these results are doubtful; see the notes after them.", "substrate": {"formula": "AlNbO4", "space_group": "C2/m", "lattice_lengths_A": [12.107, 3.755, 6.469], "face": "(001)", "cells_in_the_ending": 1, "outer_planes_before_relaxing": "AlO₂, NbO at 0.5 Å, O at 2.1 Å, O at 2.4 Å", "on_the_relaxed_bare_face": "each element's outermost atom lies at a depth of 0.0 Å for O, 0.4 Å for Al and 0.6 Å for Nb", "hse06_gap_eV": 5.12, "r2scan_rvv10_gap_without_spin_orbit_coupling_eV": 4.04, "spin_orbit_coupling_included": true, "bare_ionisation_energy_eV": 8.36, "bare_electron_affinity_eV": 3.25}, "film": {"formula": "Sb2Te", "space_group": "P-3m1", "lattice_lengths_A": [4.316, 4.316, 17.768], "face": "(0001)", "cells_in_the_ending": 1, "outer_planes_before_relaxing": "Te, Sb at 1.7 Å", "on_the_relaxed_bare_face": "each element's outermost atom lies at a depth of 0.0 Å for Te and 1.7 Å for Sb", "note": "The lattice lengths are the unstrained crystal's, and the bare levels the strained film's.", "bare_work_function_eV": 4.08}, "fit": "6 cells of Sb₂Te(0001) on 4 of AlNbO₄(001), with [11-20] along [130], in 90.9 Å² and 198 atoms; the film is strained by −1.8% and −4.3% in the plane and +4.9% along its normal", "values": {"electron_barrier_eV": 0.82, "hole_barrier_eV": 4.3, "work_of_separation_J_per_m2": 0.29, "shortest_distance_across_A": 3.43, "interface_dipole_eV": 0.01}, "standard_errors": {"electron_barrier_eV": 0.01, "hole_barrier_eV": 0.01, "shortest_distance_across_A": 0.08}, "definitions": {"electron_barrier_eV": "The substrate's conduction edge less the Fermi level.", "hole_barrier_eV": "The Fermi level less the substrate's valence edge.", "work_of_separation_J_per_m2": "The energy to part the interface into two relaxed slabs, with the film still strained.", "shortest_distance_across_A": "The shortest distance between an atom of the substrate and one of the film.", "interface_dipole_eV": "How far joining raises the film's levels against the substrate's, from where a common vacuum level puts them.", "standard_errors": "Rough allowances for tied endings, a field in a slab, charge in r²SCAN's bands or a semimetal's gap on the k-mesh. They aren't statistical, and leave out the method's own error."}, "search": ["the learned potential PET-MAD, with D3's dispersion, relaxed 32 placings of 2 pairs of endings, and has a work of separation of 0.27 J/m² for this one", "AlNbO₄ ends, before relaxing and in one cell of its face, in AlO₂, NbO at 0.5 Å, O at 2.1 Å, O at 2.4 Å", "Sb₂Te ends, before relaxing and in one cell of its face, in Te, Sb at 1.7 Å"], "other_endings": ["in the same DFT with Sb₂Te ending in Sb, Sb at 1.5 Å, which ranks 0.00 J/m² behind: electron barrier 0.80 eV, hole barrier 4.32 eV, dipole +0.02 eV and work of separation 0.28 J/m², with a bare work function of 4.07 eV for Sb₂Te and Sb–O nearest across (its joined cell's furthest atom, of O, moved 0.23 Å)", "another pair of endings ties with the first, in this ranking or in the potential's alone, so its values could have come first"], "bonding": "shortest distance across 3.43 Å (Te–O, the film's atom first); contacts within 1.17 times their covalent radii and 0.7 Å of both atoms' shortest: none", "structure": {"cell_A": [[-5.632, 6.054, 0.0], [-9.387, -6.054, 0.0], [0.0, 0.0, 50.4]], "symbols": "O O Al O Nb O O Nb O Al O O O O Al O Nb O O Nb O Al O O O O Al O Nb O O Nb O Al O O O O Al O Nb O O Nb O Al O O O O Al O Nb O O Nb O Al O O O O Al O Nb O O Nb O Al O O O O Al O Nb O O Nb O Al O O O O Al O Nb O O Nb O Al O O O O Al O Nb O O Nb O Al O O O O Al O Nb O O Nb O Al O O O O Al O Nb O O Nb O Al O O O O Al O Nb O O Nb O Al O O Sb Sb Sb Sb Te Sb Te Sb Te Sb Sb Sb Sb Te Sb Te Sb Te Sb Sb Sb Sb Te Sb Te Sb Te Sb Sb Sb Sb Te Sb Te Sb Te Sb Sb Sb Sb Te Sb Te Sb Te Sb Sb Sb Sb Te Sb Te Sb Te", "substrate_atoms": 144, "positions_from_the_learned_potential_A": [[-9.39, 2.04, 7.27], [-5.63, -1.78, 7.4], [-3.75, -2.21, 7.65], [-3.75, -0.22, 7.52], [-9.39, 0.3, 7.91], [-3.76, -2.32, 9.44], [-9.39, 0.44, 9.7], [-3.76, -2.17, 11.22], [-5.63, -1.65, 11.42], [-9.39, 0.29, 11.55], [-3.75, -0.05, 11.78], [-9.39, 2.11, 11.81], [-3.75, -2.0, 13.5], [-9.39, 0.17, 13.53], [-3.75, -0.18, 13.74], [-11.26, 1.76, 13.91], [-9.39, 2.28, 14.12], [-3.75, -0.33, 15.57], [-9.39, 2.42, 15.91], [-3.75, -0.19, 17.36], [-9.39, 0.33, 17.56], [-9.39, 2.27, 17.73], [-11.26, 1.92, 17.94], [-3.75, -1.96, 17.97], [-3.76, -0.02, 19.67], [-9.39, 2.15, 19.7], [-11.26, 1.8, 19.91], [-5.63, -2.31, 20.06], [-3.75, -1.79, 20.25], [-11.28, 1.65, 21.78], [-3.74, -1.65, 22.03], [-11.27, 1.79, 23.56], [-9.39, 2.32, 23.93], [-3.75, -1.75, 23.81], [-5.62, -2.17, 24.07], [-11.26, 0.06, 24.23], [-5.63, 2.04, 7.27], [-7.51, 4.27, 7.4], [-5.63, 3.84, 7.65], [-5.63, 5.83, 7.52], [-5.63, 0.3, 7.91], [-5.63, 3.74, 9.44], [-5.63, 0.44, 9.7], [-5.64, 3.88, 11.22], [-7.51, 4.41, 11.42], [-5.63, 0.29, 11.55], [-5.63, 6.0, 11.78], [-5.63, 2.11, 11.81], [-5.63, 4.05, 13.5], [-5.63, 0.17, 13.53], [-5.63, 5.88, 13.74], [-7.51, 1.76, 13.91], [-5.63, 2.28, 14.12], [-5.63, 5.72, 15.57], [-5.63, 2.42, 15.91], [-5.63, 5.86, 17.36], [-5.63, 0.33, 17.56], [-5.63, 2.27, 17.73], [-7.51, 1.92, 17.94], [-5.63, 4.1, 17.97], [-5.63, 6.04, 19.68], [-5.63, 2.15, 19.7], [-7.51, 1.8, 19.91], [-7.51, 3.74, 20.06], [-5.63, 4.27, 20.25], [-7.52, 1.65, 21.77], [-5.63, 4.41, 22.04], [-7.51, 1.79, 23.55], [-5.63, 2.32, 23.91], [-5.63, 4.31, 23.82], [-7.51, 3.88, 24.09], [-7.51, 0.06, 24.22], [-11.27, -4.01, 7.27], [-13.14, -1.78, 7.4], [-11.26, -2.21, 7.65], [-11.26, -0.22, 7.52], [-1.88, 0.3, 7.91], [-11.27, -2.32, 9.44], [-1.88, 0.44, 9.7], [-11.27, -2.17, 11.22], [-13.14, -1.65, 11.42], [-1.88, 0.29, 11.55], [-11.26, -0.05, 11.78], [-11.27, -3.94, 11.81], [-11.26, -2.0, 13.5], [-1.88, 0.17, 13.53], [-11.26, -0.18, 13.74], [-3.75, 1.76, 13.91], [-11.26, -3.77, 14.12], [-11.26, -0.33, 15.57], [-11.26, -3.63, 15.91], [-11.26, -0.19, 17.36], [-1.88, 0.33, 17.56], [-11.26, -3.78, 17.73], [-3.75, 1.92, 17.94], [-11.26, -1.96, 17.97], [-11.27, -0.02, 19.68], [-11.26, -3.9, 19.7], [-3.75, 1.8, 19.91], [-3.75, 3.74, 20.06], [-11.27, -1.79, 20.26], [-3.74, 1.66, 21.77], [-11.27, -1.65, 22.05], [-3.76, 1.79, 23.55], [-11.27, -3.73, 23.95], [-11.27, -1.75, 23.83], [-3.76, 3.88, 24.1], [-3.76, 0.05, 24.21], [-7.51, -4.01, 7.27], [-9.39, -1.78, 7.4], [-7.51, -2.21, 7.65], [-7.51, -0.22, 7.52], [-13.14, 0.3, 7.91], [-7.51, -2.32, 9.44], [-13.14, 0.44, 9.7], [-7.51, -2.17, 11.22], [-9.39, -1.65, 11.42], [-13.14, 0.29, 11.55], [-7.51, -0.05, 11.78], [-7.51, -3.94, 11.81], [-7.51, -2.0, 13.5], [-13.14, 0.17, 13.53], [-7.51, -0.18, 13.74], [-9.39, -4.3, 13.91], [-7.51, -3.77, 14.12], [-7.51, -0.33, 15.57], [-7.51, -3.63, 15.91], [-7.51, -0.19, 17.36], [-13.14, 0.33, 17.56], [-7.51, -3.78, 17.73], [-9.39, -4.13, 17.94], [-7.51, -1.96, 17.97], [-7.51, -0.02, 19.68], [-7.51, -3.9, 19.7], [-9.39, -4.25, 19.91], [-9.39, -2.31, 20.06], [-7.51, -1.79, 20.26], [-9.38, -4.39, 21.78], [-7.51, -1.65, 22.05], [-9.39, -4.26, 23.56], [-7.51, -3.74, 23.97], [-7.51, -1.75, 23.83], [-9.38, -2.17, 24.08], [-9.4, -6.0, 24.21], [-8.54, -3.44, 43.13], [-0.91, 0.94, 41.56], [-13.6, 0.28, 39.17], [-8.47, -3.41, 37.59], [-0.89, 0.94, 34.85], [-13.61, 0.27, 33.1], [-8.47, -3.41, 31.11], [-10.19, -5.09, 29.06], [-13.51, 0.3, 27.33], [-3.22, 1.6, 43.13], [-4.98, -0.07, 41.56], [-2.65, -0.73, 39.17], [-3.15, 1.63, 37.59], [-4.96, -0.07, 34.85], [-2.65, -0.74, 33.1], [-3.15, 1.63, 31.1], [-4.87, -0.04, 29.08], [-2.57, -0.71, 27.34], [-7.29, 0.59, 43.13], [-9.04, -1.08, 41.56], [-6.72, -1.74, 39.17], [-7.22, 0.62, 37.59], [-9.03, -1.07, 34.85], [-6.72, -1.74, 33.1], [-7.21, 0.62, 31.12], [-8.95, -1.04, 29.08], [-6.67, -1.71, 27.35], [-11.36, -0.42, 43.13], [-3.73, 3.97, 41.56], [-10.79, -2.75, 39.17], [-11.29, -0.39, 37.59], [-3.71, 3.97, 34.85], [-10.79, -2.75, 33.1], [-11.29, -0.38, 31.12], [-13.02, -2.05, 29.09], [-10.73, -2.69, 27.37], [-6.04, 4.63, 43.13], [-7.79, 2.96, 41.56], [-5.47, 2.3, 39.17], [-5.97, 4.66, 37.59], [-7.78, 2.96, 34.85], [-5.47, 2.29, 33.1], [-5.97, 4.67, 31.11], [-7.72, 3.0, 29.08], [-5.38, 2.33, 27.37], [-4.48, -2.43, 43.13], [-11.86, 1.95, 41.56], [-9.54, 1.29, 39.17], [-4.41, -2.4, 37.59], [-11.85, 1.95, 34.85], [-9.54, 1.28, 33.1], [-4.4, -2.4, 31.11], [-11.79, 1.97, 29.05], [-9.45, 1.31, 27.35]], "relaxed_positions_A": [[-9.39, 2.04, 7.27], [-5.63, -1.78, 7.4], [-3.75, -2.21, 7.65], [-3.75, -0.22, 7.52], [-9.39, 0.3, 7.91], [-3.76, -2.32, 9.44], [-9.39, 0.44, 9.7], [-3.76, -2.17, 11.22], [-5.63, -1.65, 11.42], [-9.39, 0.29, 11.55], [-3.75, -0.05, 11.78], [-9.39, 2.11, 11.81], [-3.75, -2.0, 13.5], [-9.39, 0.17, 13.53], [-3.75, -0.18, 13.74], [-11.26, 1.76, 13.91], [-9.39, 2.28, 14.12], [-3.75, -0.33, 15.57], [-9.39, 2.42, 15.91], [-3.75, -0.19, 17.36], [-9.39, 0.33, 17.56], [-9.39, 2.27, 17.73], [-11.26, 1.92, 17.94], [-3.75, -1.96, 17.97], [-3.75, -0.02, 19.66], [-9.39, 2.15, 19.7], [-11.27, 1.8, 19.93], [-5.63, -2.32, 20.06], [-3.75, -1.79, 20.25], [-11.28, 1.65, 21.78], [-3.74, -1.65, 22.03], [-11.27, 1.79, 23.57], [-9.39, 2.32, 23.92], [-3.75, -1.75, 23.83], [-5.62, -2.18, 24.06], [-11.26, 0.05, 24.22], [-5.63, 2.04, 7.27], [-7.51, 4.27, 7.4], [-5.63, 3.84, 7.65], [-5.63, 5.83, 7.52], [-5.63, 0.3, 7.91], [-5.63, 3.74, 9.44], [-5.63, 0.44, 9.7], [-5.64, 3.88, 11.22], [-7.51, 4.41, 11.42], [-5.63, 0.29, 11.55], [-5.63, 6.0, 11.78], [-5.63, 2.11, 11.81], [-5.63, 4.05, 13.5], [-5.63, 0.17, 13.53], [-5.63, 5.88, 13.74], [-7.51, 1.76, 13.91], [-5.63, 2.28, 14.12], [-5.63, 5.72, 15.57], [-5.63, 2.42, 15.91], [-5.63, 5.86, 17.36], [-5.63, 0.33, 17.56], [-5.63, 2.27, 17.73], [-7.51, 1.92, 17.94], [-5.63, 4.1, 17.97], [-5.63, 6.04, 19.66], [-5.63, 2.15, 19.7], [-7.51, 1.8, 19.93], [-7.51, 3.73, 20.06], [-5.63, 4.26, 20.26], [-7.52, 1.65, 21.77], [-5.63, 4.41, 22.04], [-7.51, 1.79, 23.55], [-5.63, 2.32, 23.89], [-5.63, 4.3, 23.83], [-7.51, 3.87, 24.08], [-7.51, 0.05, 24.21], [-11.27, -4.01, 7.27], [-13.14, -1.78, 7.4], [-11.26, -2.21, 7.65], [-11.26, -0.22, 7.52], [-1.88, 0.3, 7.91], [-11.27, -2.32, 9.44], [-1.88, 0.44, 9.7], [-11.27, -2.17, 11.22], [-13.14, -1.65, 11.42], [-1.88, 0.29, 11.55], [-11.26, -0.05, 11.78], [-11.27, -3.94, 11.81], [-11.26, -2.0, 13.5], [-1.88, 0.17, 13.53], [-11.26, -0.18, 13.74], [-3.75, 1.76, 13.91], [-11.26, -3.77, 14.12], [-11.26, -0.33, 15.57], [-11.26, -3.63, 15.91], [-11.26, -0.19, 17.36], [-1.88, 0.33, 17.56], [-11.26, -3.78, 17.73], [-3.75, 1.92, 17.94], [-11.26, -1.96, 17.97], [-11.26, -0.02, 19.66], [-11.26, -3.9, 19.7], [-3.75, 1.8, 19.93], [-3.75, 3.74, 20.06], [-11.27, -1.79, 20.26], [-3.74, 1.66, 21.77], [-11.27, -1.65, 22.05], [-3.75, 1.79, 23.56], [-11.26, -3.73, 23.93], [-11.27, -1.75, 23.85], [-3.76, 3.87, 24.09], [-3.77, 0.05, 24.2], [-7.51, -4.01, 7.27], [-9.39, -1.78, 7.4], [-7.51, -2.21, 7.65], [-7.51, -0.22, 7.52], [-13.14, 0.3, 7.91], [-7.51, -2.32, 9.44], [-13.14, 0.44, 9.7], [-7.51, -2.17, 11.22], [-9.39, -1.65, 11.42], [-13.14, 0.29, 11.55], [-7.51, -0.05, 11.78], [-7.51, -3.94, 11.81], [-7.51, -2.0, 13.5], [-13.14, 0.17, 13.53], [-7.51, -0.18, 13.74], [-9.39, -4.3, 13.91], [-7.51, -3.77, 14.12], [-7.51, -0.33, 15.57], [-7.51, -3.63, 15.91], [-7.51, -0.19, 17.36], [-13.14, 0.33, 17.56], [-7.51, -3.78, 17.73], [-9.39, -4.13, 17.94], [-7.51, -1.96, 17.97], [-7.51, -0.02, 19.66], [-7.51, -3.9, 19.7], [-9.39, -4.25, 19.93], [-9.39, -2.32, 20.06], [-7.51, -1.79, 20.26], [-9.38, -4.39, 21.78], [-7.51, -1.65, 22.05], [-9.39, -4.26, 23.56], [-7.51, -3.73, 23.96], [-7.51, -1.75, 23.85], [-9.38, -2.18, 24.07], [-9.4, -6.0, 24.21], [-8.56, -3.44, 43.12], [-0.93, 0.94, 41.54], [-13.62, 0.28, 39.15], [-8.49, -3.41, 37.58], [-0.91, 0.95, 34.84], [-13.62, 0.28, 33.08], [-8.47, -3.41, 31.06], [-10.2, -5.1, 29.05], [-13.52, 0.31, 27.3], [-3.24, 1.6, 43.12], [-4.99, -0.07, 41.54], [-2.67, -0.73, 39.15], [-3.17, 1.64, 37.58], [-4.98, -0.06, 34.84], [-2.67, -0.73, 33.08], [-3.15, 1.64, 31.06], [-4.88, -0.03, 29.05], [-2.58, -0.71, 27.32], [-7.31, 0.6, 43.12], [-9.06, -1.08, 41.54], [-6.74, -1.74, 39.15], [-7.24, 0.63, 37.58], [-9.05, -1.07, 34.84], [-6.74, -1.74, 33.08], [-7.22, 0.63, 31.08], [-8.96, -1.04, 29.04], [-6.67, -1.71, 27.31], [-11.38, -0.41, 43.12], [-3.74, 3.97, 41.54], [-10.81, -2.74, 39.15], [-11.31, -0.38, 37.58], [-3.73, 3.97, 34.84], [-10.81, -2.75, 33.08], [-11.29, -0.37, 31.09], [-13.03, -2.05, 29.06], [-10.72, -2.7, 27.32], [-6.06, 4.63, 43.12], [-7.81, 2.96, 41.54], [-5.49, 2.3, 39.15], [-5.99, 4.66, 37.58], [-7.79, 2.96, 34.84], [-5.49, 2.29, 33.08], [-5.97, 4.67, 31.07], [-7.73, 2.99, 29.05], [-5.38, 2.34, 27.32], [-4.49, -2.43, 43.12], [-11.88, 1.95, 41.54], [-9.55, 1.29, 39.15], [-4.42, -2.4, 37.58], [-11.86, 1.96, 34.84], [-9.56, 1.29, 33.08], [-4.4, -2.4, 31.07], [-11.8, 1.97, 29.03], [-9.46, 1.32, 27.31]], "largest_force_eV_per_A": 0.042}, "notes_on_the_results": {"warnings": ["Sb₂Te has few states at its Fermi level, which its faces, strain or doping can therefore move, and it's calculated without spin–orbit coupling."]}, "run_times": ["structure search with the learned potential PET-MAD and D3 (198 atoms): 675 s on 16 vCPUs (AMD EPYC).", "r²SCAN+rVV10 potentials and edges of a bulk crystal in our DFT code (12 atoms): 6 s on 16 vCPUs (AMD EPYC).", "HSE06 band edges of a bulk crystal in our DFT code (12 atoms): 10 s on 16 vCPUs (AMD EPYC).", "r²SCAN+rVV10 relaxation of a slab in our DFT code, 5 runs (54 to 198 atoms): 62 to 1,041 s each on 16 vCPUs (Intel Xeon).", "r²SCAN+rVV10 single point of a slab in our DFT code, 3 runs (144 to 198 atoms): 136 to 698 s each on 60 vCPUs (AMD EPYC, Intel Xeon).", "r²SCAN+rVV10 single point of a slab in our DFT code, 2 runs (54 atoms): 153 to 224 s each on 16 vCPUs (Intel Xeon)."]}